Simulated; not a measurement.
{"formula": "Ba4Pd2Si21", "space_group": "Ama2", "property": "orbital make-up of the electronic states", "method": {"name": "r²SCAN, with Löwdin's projections of the states", "program": "our DFT code", "known_error": "In our tests on 61 crystals, our DFT code and VASP agreed within 0.05 eV on a centre and 1 point on a share nine times in ten, but another choice of orbitals often changes a share by 10 to 60% of itself, and typically moves a centre by 0.1 eV, or by 0.3 for an early metal's d and 0.7 for a metal's p."}, "notes": ["Our DFT code projects the states on free atoms' orbitals, made orthogonal by Löwdin's method, and our own script averages over energy, so counts and shares are approximate.", "A shell's centre is the mean energy of the middle 80% of its filled states, over all its element's atoms, and its marks are the means around their 10% and 90% points. Its count includes its share of the bonds, so a formally empty shell has one too.", "Energies are from the Fermi level, and states are counted down to −12 eV, or −17 for Ba 5p and Si 3p. A shell may have gaps between its marks, so its centre is a mean and needn't be a level. Weight in a distant band can pull a mark far out, and the centre too.", "Densities of states are of both spins, and are converged to about 5%, except beside narrow peaks and in dips. Those at the Fermi level are averaged over about 0.1 eV, so beside a steep edge they take in its tail.", "The rest of the states lies in shells that aren't named, such as most elements' outer s, or in no orbital, as between the atoms. Most metals' empty p shells aren't projected on, so their neighbours' counts and shares take in part of that weight.", "The empty d shell of Ba is projected on for the shares, and not for the counts.", "The d shell of Ba is wide enough to take in part of the neighbours' states, so its weight at the Fermi level can be too high.", "These states are calculated without spin–orbit coupling, which would split Ba 5p."], "values": {"filled_shells": {"Ba 5p": {"electrons_per_atom": 6.0, "centre_eV": -14.21, "lower_mark_eV": -14.5, "upper_mark_eV": -12.7}, "Pd 4d": {"electrons_per_atom": 9.3, "centre_eV": -3.61, "lower_mark_eV": -5.0, "upper_mark_eV": -1.8}, "Si 3p": {"electrons_per_atom": 2.9, "centre_eV": -4.04, "lower_mark_eV": -8.9, "upper_mark_eV": -1.3}}, "states_at_the_fermi_level_per_eV_per_atom": 0.21, "mean_states_per_eV_per_atom_in_ranges_from_the_fermi_level": {"−1.5 to 0 eV": 0.3, "−0.3 to 0 eV": 0.26, "0 to 0.3 eV": 0.23, "0 to 1.5 eV": 0.38}, "shares_at_the_fermi_level_percent": {"Si 3p": 55, "Ba 5d": 19, "Pd 4d": 7, "the rest": 19}, "states_at_the_fermi_level_per_eV_per_atom_of_its_element": {"Ba 5d": 0.26, "Pd 4d": 0.19, "Si 3p": 0.15}}, "structure": {"cell": {"a": 10.386, "b": 14.686, "c": 14.735}, "sites": [["Ba", "4a", 0, 0, 0], ["Ba", "4b", 0.25, 0.1144, 0.3604], ["Ba", "4b", 0.25, 0.252, 0.7365], ["Ba", "4b", 0.25, 0.3731, 0.0991], ["Pd", "4a", 0, 0, 0.4858], ["Pd", "4b", 0.25, 0.1246, 0.1115], ["Si", "4b", 0.25, 0.0381, 0.8324], ["Si", "4b", 0.25, 0.1544, 0.9535], ["Si", "4b", 0.25, 0.3419, 0.5242], ["Si", "4b", 0.25, 0.3741, 0.3606], ["Si", "4b", 0.25, 0.4662, 0.6428], ["Si", "8c", 0.0553, 0.3091, 0.2947], ["Si", "8c", 0.0622, 0.1901, 0.1748], ["Si", "8c", 0.0653, 0.2474, 0.5523], ["Si", "8c", 0.065, 0.4324, 0.735], ["Si", "8c", 0.0669, 0.0644, 0.7368], ["Si", "8c", 0.0664, 0.2484, 0.9205], ["Si", "8c", 0.1284, 0.404, 0.8895], ["Si", "8c", 0.1311, 0.0936, 0.5825]], "relaxed_in": "r²SCAN", "starting_structure": "a guess, made by putting other elements into another crystal's structure, and relaxing or resizing it with learned potentials"}, "ground_state": {"method": "r²SCAN", "program": "our DFT code", "energy_above_hull_meV_per_atom": 0, "magnetic_order": "none"}, "notes_on_the_results": {"notes": ["Within 1.5 eV of the Fermi level the density of states, per eV and atom and averaged over about 0.1 eV, is highest (0.51) at +1.35 eV. Within 1.5 eV of the Fermi level it is lowest (0.055) at the lower end of that range."]}, "run_times": {"this_property": ["Our DFT code, r²SCAN single point with density of states, 2 runs (54 atoms, 4×4×4 k-mesh, 7×7×7 k-mesh for the density of states): 7.7 to 8.3 min each on 16 vCPUs (AMD EPYC).", "Of these, the runs added for the analysis of the shells (methods run: r²SCAN) used 2.2 vCPU-hours.", "Of these, the runs added for the analysis of the Fermi level (methods run: r²SCAN) used 2.1 vCPU-hours.", "A calculation may also rest on runs that weren't added for it."]}}